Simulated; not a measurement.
{"material": "Pm-3m YMg(110) on R-3c Ga₂O₃(01-12)", "family": "metals on semiconductors and insulators", "design": {"substrate": "Ga2O3 R-3c", "film": "YMg", "fit": 1}, "method": "One abrupt interface between two stoichiometric slabs in vacuum, at 0 K, with the film strained to the substrate. Indices are on the axes of each space group's standard setting. Each crystal was relaxed beforehand in r²SCAN+rVV10 in VASP. The learned potential PET-MAD ranked its faces and endings, and with D3 chose the arrangement, and but for magnetic metals and some other magnets set the film's thinning and inner displacements and each slab's far face, which DFT holds as they are. r²SCAN+rVV10 in our DFT code (PAW, 480 eV, dipole correction) relaxed up to 6 Å on each side of the interface, and the same atoms of each slab alone, for up to three pairs of endings. The values are those of the pair with the highest work of separation less the cost of its two cuts, which is the potential's less what the bare slabs gain in DFT. Band edges are those of the unstrained bulk crystals in HSE06, plus any spin–orbit shift from r²SCAN in VASP, lined up by the atoms' potentials in each slab's middle, and followed to the interface along any field there.", "check_against_measurements": {"summary": "The barriers were compared with published measurements on 249 pairs, whatever face was measured and with a pair's two barriers related by its measured gap, and were 0.45 eV off for electrons and 0.53 for holes (root mean square), with the largest misses on wide gaps. Their differences between two substrates under one metal beat predicting none, though for electrons only narrowly without the gaps of over 5 eV, but those between two metals on one substrate didn't: they were 0.44 eV off against 0.38, though 70% of those measured at 0.2 eV or more had the right sign. The works were compared with those of 62 pairs, mostly from liquid drops on ceramics or glass and then raised by 28% (the median by which the solid metals' calculated surface energies exceed their liquids' measured surface tensions), and were 0.76 J/m² too high on average, most of all on nitrides, SiC and diamond, and their differences were worse than predicting none (1.04 against 0.54 J/m²). The dipole is unchecked. Where two metals' barriers were calculated to differ by 0.65 eV or more, the measured difference was typically a third of that, so a ranking of metals is the calculation's, and may not hold in real contacts. The 25 electron barriers that were calculated at 0.6 eV or less, with 1.5 eV or more for holes, were 0.5 eV too low on average. About a fifth of the library was added after this comparison: most of its magnets, ordered alloys and semimetals, every crystal of over 24 atoms, and those with Pr, Nd or a noble gas. Eleven electron barriers with those metals, seven of them Cr's, were then 0.77 eV off, or 0.43 without Cr on BN, which was 2.2 eV too low. Three more were stopped unfinished.", "properties": {"electron barrier": {"bar": "missed, with an error in a change of substrate of 0.63 eV, against a bar of 0.40 and 1.31 for predicting no change", "least_change_taken_as_resolved": "0.65 eV"}, "hole barrier": {"bar": "missed, with an error in a change of substrate of 0.80 eV, against a bar of 0.40 and 1.71 for predicting no change", "least_change_taken_as_resolved": "0.8 eV"}}, "failed": {"a barrier's change between two metals on one substrate": "an error of 0.44 eV, against a bar of 0.40 and 0.38 for predicting no change", "work of separation": "an error in a change of 1.04 J/m², against a bar of 0.45 and 0.54 for predicting no change"}}, "known_limit": "Against measurements of liquid metals on crystals with a gap, this method's works of separation did worse than predicting no change. They are those of ideal, clean faces, and can be many times the measured ones, above all on diamond, SiC and nitrides. Our DFT code often warns that a k-mesh, which is shifted off Γ, lacks the crystal's symmetry. For 107 bulk crystals with that warning, the HSE06 gaps were within 0.1 eV of VASP's. Its effect on the slabs is untested.", "warnings": ["Nothing tests how far the two crystals would react in time, or whether this interface could be grown. Other faces, endings or oxygen contents can give very different values."], "caution": "Some of these results are doubtful; see the notes after them.", "substrate": {"formula": "Ga2O3", "space_group": "R-3c", "lattice_lengths_A": [4.985, 4.985, 13.421], "face": "(01-12)", "cells_in_the_ending": 1, "outer_planes_before_relaxing": "O₂, Ga₂ at 0.3 Å, O₂ at 1.1 Å, Ga₂ at 1.9 Å", "on_the_relaxed_bare_face": "each element's outermost atom lies at a depth of 0.0 Å for O and 0.4 Å for Ga", "hse06_gap_eV": 4.63, "r2scan_rvv10_gap_without_spin_orbit_coupling_eV": 3.53, "spin_orbit_coupling_included": true, "bare_ionisation_energy_eV": 8.14, "bare_electron_affinity_eV": 3.51}, "film": {"formula": "YMg", "space_group": "Pm-3m", "lattice_lengths_A": [3.802, 3.802, 3.802], "face": "(110)", "cells_in_the_ending": 1, "outer_planes_before_relaxing": "YMg, YMg at 2.7 Å", "on_the_relaxed_bare_face": "each element's outermost atom lies at a depth of 0.0 Å for Mg and 0.3 Å for Y", "note": "The lattice lengths are the unstrained crystal's, and the bare levels the strained film's.", "bare_work_function_eV": 3.81}, "fit": "4 cells of YMg(110) on 3 of Ga₂O₃(01-12), with [1-10] along [01-1-1], in 79.6 Å² and 190 atoms; the film is strained by −1.1% and −1.7% in the plane and +0.8% along its normal", "values": {"electron_barrier_eV": 0.26, "hole_barrier_eV": 4.37, "work_of_separation_J_per_m2": 2.67, "shortest_distance_across_A": 2.03, "interface_dipole_eV": 0.04}, "standard_errors": {"electron_barrier_eV": 0.2, "hole_barrier_eV": 0.2, "interface_dipole_eV": 0.2}, "definitions": {"electron_barrier_eV": "The substrate's conduction edge less the Fermi level.", "hole_barrier_eV": "The Fermi level less the substrate's valence edge.", "work_of_separation_J_per_m2": "The energy to part the interface into two relaxed slabs, with the film still strained.", "shortest_distance_across_A": "The shortest distance between an atom of the substrate and one of the film.", "interface_dipole_eV": "How far joining raises the film's levels against the substrate's, from where a common vacuum level puts them.", "standard_errors": "Rough allowances for tied endings, a field in a slab, charge in r²SCAN's bands or a semimetal's gap on the k-mesh. They aren't statistical, and leave out the method's own error."}, "search": ["the learned potential PET-MAD, with D3's dispersion, relaxed 32 placings, and has a work of separation of 2.73 J/m² for this one", "Ga₂O₃ ends, before relaxing and in one cell of its face, in O₂, Ga₂ at 0.3 Å, O₂ at 1.1 Å, Ga₂ at 1.9 Å", "YMg ends, before relaxing and in one cell of its face, in YMg, YMg at 2.7 Å"], "other_endings": [], "bonding": "shortest distance across 2.03 Å (Mg–O, the film's atom first); contacts within 1.17 times their covalent radii and 0.7 Å of both atoms' shortest: Mg–O 6.3 per nm² at 2.03–2.31 Å, Y–O 10.1 per nm² at 2.21–2.57 Å, Mg–Ga 2.5 per nm² at 2.77–2.79 Å, Y–Ga 7.5 per nm² at 2.80–2.96 Å", "structure": {"cell_A": [[0.0, 5.32, 0.0], [-14.956, 0.0, 0.0], [0.0, 0.0, 43.2]], "symbols": "O O Ga Ga O O Ga Ga O O O O Ga Ga O O Ga Ga O O O O Ga Ga O O Ga Ga O O O O Ga Ga O O Ga Ga O O O O Ga Ga O O Ga Ga O O O O Ga Ga O O Ga Ga O O O O Ga Ga O O Ga Ga O O O O Ga Ga O O Ga Ga O O O O Ga Ga O O Ga Ga O O O O Ga Ga O O Ga Ga O O O O Ga Ga O O Ga Ga O O O O Ga Ga O O Ga Ga O O O O Ga Ga O O Ga Ga O O O O Ga Ga O O Ga Ga O O O O Ga Ga O O Ga Ga O O Y Mg Y Mg Y Mg Y Mg Y Mg Y Mg Y Mg Y Mg Y Mg Y Mg Y Mg Y Mg Y Mg Y Mg Y Mg Y Mg Y Mg Y Mg Y Mg Y Mg", "substrate_atoms": 150, "positions_from_the_learned_potential_A": [[-9.24, 3.52, 6.78], [-8.21, 0.87, 6.78], [-7.65, 2.64, 7.21], [-4.81, 5.3, 7.21], [-5.94, 1.43, 7.77], [-6.52, 4.09, 7.77], [-5.03, 2.93, 8.58], [-7.43, 0.27, 8.58], [-8.26, 2.19, 9.01], [-9.19, 4.85, 9.01], [-6.71, 0.43, 10.37], [-5.75, 3.09, 10.37], [-4.98, 4.99, 10.74], [-7.48, 2.33, 10.74], [-8.46, 3.79, 11.5], [-8.99, 1.13, 11.5], [-7.48, 5.26, 12.26], [-4.99, 2.6, 12.26], [-5.74, 4.5, 12.6], [-6.72, 1.84, 12.6], [-9.21, 2.76, 14.03], [-8.23, 0.1, 14.03], [-7.48, 2.0, 14.36], [-4.99, 4.66, 14.36], [-5.97, 0.81, 15.13], [-6.5, 3.47, 15.13], [-4.99, 2.28, 15.89], [-7.48, 4.94, 15.89], [-8.23, 1.52, 16.23], [-9.21, 4.18, 16.23], [-6.72, 5.1, 17.66], [-5.74, 2.44, 17.66], [-4.99, 4.33, 17.99], [-7.48, 1.67, 17.99], [-8.44, 3.15, 18.79], [-8.98, 0.48, 18.81], [-7.49, 4.63, 19.54], [-5.03, 1.96, 19.52], [-5.75, 3.86, 19.93], [-6.73, 1.17, 19.91], [-9.27, 2.21, 21.3], [-8.22, 4.83, 21.42], [-7.65, 1.35, 21.61], [-5.09, 4.17, 21.68], [-6.01, 0.24, 22.63], [-6.59, 2.77, 22.31], [-5.03, 1.82, 23.0], [-7.61, 4.07, 23.31], [-8.48, 1.17, 23.99], [-9.52, 3.71, 23.46], [-4.25, 3.52, 6.78], [-3.22, 0.87, 6.78], [-2.67, 2.64, 7.21], [-14.78, 5.3, 7.21], [-0.96, 1.43, 7.77], [-1.53, 4.09, 7.77], [-0.04, 2.93, 8.58], [-2.45, 0.27, 8.58], [-3.27, 2.19, 9.01], [-4.2, 4.85, 9.01], [-1.72, 0.43, 10.37], [-0.77, 3.09, 10.37], [-14.95, 4.99, 10.74], [-2.49, 2.33, 10.74], [-3.47, 3.79, 11.5], [-4.01, 1.13, 11.5], [-2.49, 5.26, 12.26], [-0.0, 2.6, 12.26], [-0.76, 4.5, 12.6], [-1.74, 1.84, 12.6], [-4.23, 2.76, 14.03], [-3.25, 0.1, 14.03], [-2.49, 2.0, 14.36], [-0.0, 4.66, 14.36], [-0.98, 0.81, 15.13], [-1.51, 3.47, 15.13], [-0.0, 2.28, 15.89], [-2.49, 4.94, 15.89], [-3.25, 1.52, 16.23], [-4.23, 4.18, 16.23], [-1.74, 5.1, 17.66], [-0.76, 2.44, 17.66], [-0.0, 4.33, 17.99], [-2.49, 1.67, 17.99], [-3.48, 3.11, 18.81], [-4.01, 0.46, 18.83], [-2.49, 4.57, 19.49], [-0.0, 1.95, 19.49], [-0.79, 3.78, 19.94], [-1.72, 1.13, 19.81], [-4.22, 2.05, 21.31], [-3.29, 4.73, 21.42], [-2.54, 1.19, 21.46], [-14.87, 4.05, 21.62], [-1.01, 0.09, 22.3], [-1.75, 2.53, 22.46], [-0.15, 1.64, 22.96], [-2.46, 4.04, 23.34], [-4.0, 1.04, 24.46], [-4.49, 3.56, 23.61], [-14.22, 3.52, 6.78], [-13.19, 0.87, 6.78], [-12.64, 2.64, 7.21], [-9.79, 5.3, 7.21], [-10.93, 1.43, 7.77], [-11.5, 4.09, 7.77], [-10.01, 2.93, 8.58], [-12.42, 0.27, 8.58], [-13.24, 2.19, 9.01], [-14.17, 4.85, 9.01], [-11.7, 0.43, 10.37], [-10.74, 3.09, 10.37], [-9.97, 4.99, 10.74], [-12.47, 2.33, 10.74], [-13.44, 3.79, 11.5], [-13.98, 1.13, 11.5], [-12.46, 5.26, 12.26], [-9.97, 2.6, 12.26], [-10.73, 4.5, 12.6], [-11.71, 1.84, 12.6], [-14.2, 2.76, 14.03], [-13.22, 0.1, 14.03], [-12.46, 2.0, 14.36], [-9.97, 4.66, 14.36], [-10.95, 0.81, 15.13], [-11.48, 3.47, 15.13], [-9.97, 2.28, 15.89], [-12.46, 4.94, 15.89], [-13.22, 1.52, 16.23], [-14.2, 4.18, 16.23], [-11.71, 5.1, 17.66], [-10.73, 2.44, 17.66], [-9.97, 4.33, 17.99], [-12.46, 1.67, 17.99], [-13.46, 3.13, 18.81], [-13.99, 0.46, 18.8], [-12.46, 4.61, 19.49], [-9.94, 1.99, 19.52], [-10.75, 3.88, 19.88], [-11.68, 1.2, 19.79], [-14.19, 2.06, 21.29], [-13.2, 4.84, 21.35], [-12.39, 1.34, 21.48], [-10.03, 4.12, 21.62], [-11.0, 0.3, 22.39], [-11.66, 2.83, 22.36], [-10.33, 1.89, 23.49], [-12.45, 4.22, 23.37], [-0.22, 1.1, 24.77], [-14.4, 3.39, 23.47], [-2.15, 0.16, 36.26], [-4.02, 2.82, 36.42], [-2.15, 2.83, 33.73], [-4.01, 0.17, 33.63], [-2.14, 0.17, 30.99], [-4.01, 2.83, 30.99], [-2.16, 2.87, 28.28], [-4.06, 0.16, 28.26], [-2.14, 0.36, 25.63], [-3.98, 2.77, 25.54], [-5.88, 0.16, 36.26], [-7.76, 2.82, 36.42], [-5.89, 2.83, 33.73], [-7.75, 0.17, 33.63], [-5.88, 0.17, 30.99], [-7.75, 2.83, 30.99], [-5.88, 2.79, 28.23], [-7.74, 0.14, 28.11], [-5.77, 5.15, 25.2], [-7.78, 2.42, 25.54], [-9.62, 0.16, 36.26], [-11.49, 2.82, 36.42], [-9.63, 2.83, 33.73], [-11.49, 0.17, 33.63], [-9.62, 0.17, 30.99], [-11.49, 2.83, 30.99], [-9.58, 2.8, 28.38], [-11.42, 0.16, 28.26], [-9.63, 5.12, 25.25], [-11.55, 2.65, 25.91], [-13.36, 0.16, 36.26], [-0.28, 2.82, 36.42], [-13.37, 2.83, 33.73], [-0.28, 0.17, 33.63], [-13.36, 0.17, 30.99], [-0.28, 2.83, 30.99], [-13.4, 2.86, 28.4], [-0.31, 0.19, 28.41], [-13.42, 0.22, 25.75], [-0.19, 2.99, 25.47]], "relaxed_positions_A": [[-9.24, 3.52, 6.78], [-8.21, 0.87, 6.78], [-7.65, 2.64, 7.21], [-4.81, 5.3, 7.21], [-5.94, 1.43, 7.77], [-6.52, 4.09, 7.77], [-5.03, 2.93, 8.58], [-7.43, 0.27, 8.58], [-8.26, 2.19, 9.01], [-9.19, 4.85, 9.01], [-6.71, 0.43, 10.37], [-5.75, 3.09, 10.37], [-4.98, 4.99, 10.74], [-7.48, 2.33, 10.74], [-8.46, 3.79, 11.5], [-8.99, 1.13, 11.5], [-7.48, 5.26, 12.26], [-4.99, 2.6, 12.26], [-5.74, 4.5, 12.6], [-6.72, 1.84, 12.6], [-9.21, 2.76, 14.03], [-8.23, 0.1, 14.03], [-7.48, 2.0, 14.36], [-4.99, 4.66, 14.36], [-5.97, 0.81, 15.13], [-6.5, 3.47, 15.13], [-4.99, 2.28, 15.89], [-7.48, 4.94, 15.89], [-8.23, 1.52, 16.23], [-9.21, 4.18, 16.23], [-6.72, 5.1, 17.66], [-5.74, 2.44, 17.66], [-4.99, 4.33, 17.99], [-7.48, 1.67, 17.99], [-8.44, 3.17, 18.75], [-8.98, 0.49, 18.77], [-7.48, 4.64, 19.57], [-5.04, 1.94, 19.56], [-5.74, 3.86, 19.89], [-6.75, 1.17, 19.92], [-9.25, 2.23, 21.25], [-8.22, 4.82, 21.4], [-7.69, 1.33, 21.76], [-5.0, 4.12, 21.64], [-5.93, 0.18, 22.61], [-6.54, 2.78, 22.28], [-5.03, 1.8, 23.07], [-7.54, 4.07, 23.28], [-8.39, 1.19, 23.73], [-9.48, 3.71, 23.48], [-4.25, 3.52, 6.78], [-3.22, 0.87, 6.78], [-2.67, 2.64, 7.21], [-14.78, 5.3, 7.21], [-0.96, 1.43, 7.77], [-1.53, 4.09, 7.77], [-0.04, 2.93, 8.58], [-2.45, 0.27, 8.58], [-3.27, 2.19, 9.01], [-4.2, 4.85, 9.01], [-1.72, 0.43, 10.37], [-0.77, 3.09, 10.37], [-14.95, 4.99, 10.74], [-2.49, 2.33, 10.74], [-3.47, 3.79, 11.5], [-4.01, 1.13, 11.5], [-2.49, 5.26, 12.26], [0.0, 2.6, 12.26], [-0.76, 4.5, 12.6], [-1.74, 1.84, 12.6], [-4.23, 2.76, 14.03], [-3.25, 0.1, 14.03], [-2.49, 2.0, 14.36], [0.0, 4.66, 14.36], [-0.98, 0.81, 15.13], [-1.51, 3.47, 15.13], [0.0, 2.28, 15.89], [-2.49, 4.94, 15.89], [-3.25, 1.52, 16.23], [-4.23, 4.18, 16.23], [-1.74, 5.1, 17.66], [-0.76, 2.44, 17.66], [0.0, 4.33, 17.99], [-2.49, 1.67, 17.99], [-3.49, 3.12, 18.77], [-4.02, 0.49, 18.76], [-2.5, 4.56, 19.5], [0.0, 1.95, 19.5], [-0.76, 3.8, 19.9], [-1.72, 1.15, 19.79], [-4.21, 2.07, 21.32], [-3.28, 4.77, 21.27], [-2.52, 1.18, 21.48], [-14.89, 4.06, 21.62], [-1.01, 0.11, 22.29], [-1.7, 2.57, 22.41], [-0.11, 1.63, 22.93], [-2.38, 3.89, 23.54], [-3.78, 0.96, 24.34], [-4.35, 3.54, 23.58], [-14.22, 3.52, 6.78], [-13.19, 0.87, 6.78], [-12.64, 2.64, 7.21], [-9.79, 5.3, 7.21], [-10.93, 1.43, 7.77], [-11.5, 4.09, 7.77], [-10.01, 2.93, 8.58], [-12.42, 0.27, 8.58], [-13.24, 2.19, 9.01], [-14.17, 4.85, 9.01], [-11.7, 0.43, 10.37], [-10.74, 3.09, 10.37], [-9.97, 4.99, 10.74], [-12.47, 2.33, 10.74], [-13.44, 3.79, 11.5], [-13.98, 1.13, 11.5], [-12.46, 5.26, 12.26], [-9.97, 2.6, 12.26], [-10.73, 4.5, 12.6], [-11.71, 1.84, 12.6], [-14.2, 2.76, 14.03], [-13.22, 0.1, 14.03], [-12.46, 2.0, 14.36], [-9.97, 4.66, 14.36], [-10.95, 0.81, 15.13], [-11.48, 3.47, 15.13], [-9.97, 2.28, 15.89], [-12.46, 4.94, 15.89], [-13.22, 1.52, 16.23], [-14.2, 4.18, 16.23], [-11.71, 5.1, 17.66], [-10.73, 2.44, 17.66], [-9.97, 4.33, 17.99], [-12.46, 1.67, 17.99], [-13.46, 3.14, 18.76], [-13.98, 0.47, 18.75], [-12.47, 4.6, 19.5], [-9.93, 1.99, 19.52], [-10.74, 3.89, 19.85], [-11.68, 1.21, 19.76], [-14.15, 2.06, 21.26], [-13.22, 4.84, 21.28], [-12.36, 1.31, 21.48], [-10.02, 4.08, 21.63], [-10.97, 0.3, 22.34], [-11.63, 2.84, 22.34], [-10.34, 1.87, 23.52], [-12.46, 4.18, 23.41], [-0.06, 1.1, 24.73], [-14.38, 3.4, 23.43], [-2.02, 0.13, 36.29], [-3.89, 2.79, 36.45], [-2.03, 2.8, 33.76], [-3.89, 0.14, 33.67], [-2.02, 0.14, 31.03], [-3.89, 2.8, 31.03], [-2.07, 2.83, 28.31], [-3.95, 0.16, 28.25], [-1.95, 0.37, 25.65], [-4.02, 2.54, 25.63], [-5.76, 0.13, 36.29], [-7.63, 2.79, 36.45], [-5.77, 2.8, 33.76], [-7.63, 0.14, 33.67], [-5.76, 0.14, 31.03], [-7.63, 2.8, 31.03], [-5.78, 2.77, 28.23], [-7.6, 0.12, 28.09], [-5.53, 5.03, 25.1], [-7.53, 2.36, 25.46], [-9.5, 0.13, 36.29], [-11.37, 2.79, 36.45], [-9.51, 2.8, 33.76], [-11.37, 0.14, 33.67], [-9.5, 0.14, 31.03], [-11.37, 2.8, 31.03], [-9.45, 2.78, 28.39], [-11.28, 0.16, 28.26], [-9.41, 5.14, 25.21], [-11.43, 2.73, 25.93], [-13.24, 0.13, 36.29], [-0.15, 2.79, 36.45], [-13.24, 2.8, 33.76], [-0.15, 0.14, 33.67], [-13.24, 0.14, 31.03], [-0.15, 2.8, 31.03], [-13.31, 2.84, 28.38], [-0.2, 0.18, 28.41], [-13.24, 0.3, 25.77], [0.05, 3.0, 25.45]], "largest_force_eV_per_A": 0.066}, "notes_on_the_results": {"warnings": ["The Fermi level has reached r²SCAN's own conduction band, whose carriers hold it back, so the barriers are less sure. The edges are read just behind the relaxed atoms.", "The joined cell has rearranged, moving an atom of O in Ga₂O₃ by 2.2 Å, and another search could end elsewhere.", "The crystals have begun to react or mix, and the values include that. These atoms have lost at least half of their shortest bonds to their own crystal, and are bonded to the other: 2 O of Ga₂O₃ (from Ga to Mg)."]}, "run_times": ["structure search with the learned potential PET-MAD and D3 (190 atoms): 858 s on 16 vCPUs (AMD EPYC).", "r²SCAN+rVV10 potentials and edges of a bulk crystal in our DFT code (10 atoms): 5 s on 16 vCPUs (AMD EPYC).", "HSE06 band edges of a bulk crystal in our DFT code (10 atoms): 7 s on 16 vCPUs (AMD EPYC).", "r²SCAN+rVV10 relaxation of a slab in our DFT code, 3 runs (40 to 190 atoms): 41 to 1,475 s each on 16 vCPUs (AMD EPYC, Intel Xeon).", "r²SCAN+rVV10 single point of a slab in our DFT code, 3 runs (40 to 190 atoms): 28 to 505 s each on 16 vCPUs (AMD EPYC, Intel Xeon)."]}